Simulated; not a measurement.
{"material": "Pnma TcP₃(100) on R-3m Ca₂PI(10-11)", "family": "junctions of semiconductors and insulators", "design": {"substrate": "Ca2PI", "film": "TcP3", "fit": 1}, "method": "One abrupt interface between two stoichiometric slabs in vacuum, at 0 K, with the film strained to the substrate. Indices are on the axes of each space group's standard setting. Each crystal was relaxed beforehand in r²SCAN+rVV10 in VASP. The learned potential PET-MAD ranked its faces and endings, and with D3 chose the arrangement, and but for magnetic metals and some other magnets set the film's thinning and inner displacements and each slab's far face, which DFT holds as they are. r²SCAN+rVV10 in our DFT code (PAW, 480 eV, dipole correction) relaxed up to 6 Å on each side of the interface, and the same atoms of each slab alone, for up to three pairs of endings. The values are those of the pair with the highest work of separation less the cost of its two cuts, which is the potential's less what the bare slabs gain in DFT. Band edges are those of the unstrained bulk crystals in HSE06, plus any spin–orbit shift from r²SCAN in VASP, lined up by the atoms' potentials in each slab's middle, and followed to the interface along any field there.", "check_against_measurements": {"summary": "The valence offsets were compared with published measurements on 103 pairs, whatever face was measured, and the conduction offsets on 40, many of them derived from measured gaps. They were 0.91 and 0.93 eV off (root mean square). Half of the valence offsets were within 0.38 eV, but 19 missed by over 1 eV, and the worst by 3.9 eV. Sorted afterwards, those with a face that is said to be made neutral by a partly filled plane, or with a warning of a field, did no better than predicting no change, and those with a gap of over 6 eV were about 1.2 eV off. The work and the dipole are unchecked. About a fifth of the library was added after this comparison: most of its magnets, ordered alloys and semimetals, every crystal of over 24 atoms, and those with Pr, Nd or a noble gas.", "properties": {"valence offset": {"bar": "missed, with a mean error in a change of 0.92 eV, against a bar of 0.35 and 1.76 for predicting no change", "least_change_taken_as_resolved": "0.95 eV"}, "conduction offset": {"bar": "missed, with a mean error in a change of 0.70 eV, against a bar of 0.35 and 1.42 for predicting no change", "least_change_taken_as_resolved": "0.95 eV"}}}, "known_limit": "Our DFT code often warns that a k-mesh, which is shifted off Γ, lacks the crystal's symmetry. For 107 bulk crystals with that warning, the HSE06 gaps were within 0.1 eV of VASP's. Its effect on the slabs is untested.", "warnings": ["Nothing tests how far the two crystals would react in time, or whether this interface could be grown. Other faces, endings or oxygen contents can give very different values."], "caution": "Some of these results are doubtful; see the notes after them.", "substrate": {"formula": "Ca2PI", "space_group": "R-3m", "lattice_lengths_A": [4.289, 4.289, 22.14], "face": "(10-11)", "cells_in_the_ending": 2, "outer_planes_before_relaxing": "I, Ca₂ at 0.8 Å, P₂ at 1.8 Å, Ca₂ at 2.8 Å", "on_the_relaxed_bare_face": "each element's outermost atom lies at a depth of 0.0 Å for I, 1.1 Å for Ca and 1.8 Å for P", "hse06_gap_eV": 2.32, "r2scan_rvv10_gap_without_spin_orbit_coupling_eV": 1.91, "spin_orbit_coupling_included": true, "bare_ionisation_energy_eV": 4.54, "bare_electron_affinity_eV": 2.21}, "film": {"formula": "TcP3", "space_group": "Pnma", "lattice_lengths_A": [15.343, 3.106, 5.129], "face": "(100)", "cells_in_the_ending": 1, "outer_planes_before_relaxing": "P, Tc at 0.9 Å, P at 1.4 Å, P at 3.0 Å", "on_the_relaxed_bare_face": "each element's outermost atom lies at a depth of 0.0 Å for P and 1.0 Å for Tc", "note": "The lattice lengths are the unstrained crystal's, and the bare levels the strained film's.", "hse06_gap_eV": 0.95, "r2scan_rvv10_gap_without_spin_orbit_coupling_eV": 0.52, "spin_orbit_coupling_included": true, "bare_ionisation_energy_eV": 5.57, "bare_electron_affinity_eV": 4.62}, "fit": "8 cells of TcP₃(100) on 4 of Ca₂PI(10-11), with [02-1] along [01-1-1], in 128.4 Å² and 272 atoms; the film is strained by +4.3% and −3.4% in the plane and +0.1% along its normal", "values": {"valence_offset_eV": 0.38, "conduction_offset_eV": -1.0, "work_of_separation_J_per_m2": 0.63, "shortest_distance_across_A": 2.18, "interface_dipole_eV": 1.41, "alignment": "straddling (type I), with the lower conduction edge in TcP₃ and the higher valence edge in TcP₃"}, "standard_errors": {}, "definitions": {"valence_offset_eV": "The film's valence edge less the substrate's.", "conduction_offset_eV": "The film's conduction edge less the substrate's.", "work_of_separation_J_per_m2": "The energy to part the interface into two relaxed slabs, with the film still strained.", "shortest_distance_across_A": "The shortest distance between an atom of the substrate and one of the film.", "interface_dipole_eV": "How far joining raises the film's levels against the substrate's, from where a common vacuum level puts them."}, "search": ["the learned potential PET-MAD, with D3's dispersion, relaxed 32 placings, and has a work of separation of 0.76 J/m² for this one", "Ca₂PI(10-11) is made neutral by a partly filled outer plane, and ends, before relaxing and in 2 cells of its face, in I, Ca₂ at 0.8 Å, P₂ at 1.8 Å, Ca₂ at 2.8 Å", "TcP₃ ends, before relaxing and in one cell of its face, in P, Tc at 0.9 Å, P at 1.4 Å, P at 3.0 Å"], "other_endings": [], "bonding": "shortest distance across 2.18 Å (P–P, the film's atom first); contacts within 1.17 times their covalent radii and 0.7 Å of both atoms' shortest: P–P 0.8 per nm² at 2.18 Å, P–Ca 5.5 per nm² at 2.77–3.30 Å, Tc–I 1.6 per nm² at 2.82–2.83 Å, Tc–Ca 3.1 per nm² at 3.19–3.63 Å", "structure": {"cell_A": [[-2.145, 7.483, 0.0], [-15.012, -7.483, 0.0], [0.0, 0.0, 56.0]], "symbols": "I Ca Ca P P Ca Ca I I Ca Ca P P Ca Ca I I Ca Ca P P Ca Ca I I Ca Ca P P Ca Ca I I Ca Ca P P Ca Ca I I Ca Ca P P Ca Ca I I Ca Ca P P Ca Ca I I Ca Ca P P Ca Ca I I Ca Ca P P Ca Ca I I Ca Ca P P Ca Ca I P Tc P P P P Tc P P Tc P P P P Tc P P Tc P P P P Tc P P Tc P P P P Tc P P Tc P P P P Tc P P Tc P P P P Tc P P Tc P P P P Tc P P Tc P P P P Tc P P Tc P P P P Tc P P Tc P P P P Tc P P Tc P P P P Tc P P Tc P P P P Tc P P Tc P P P P Tc P P Tc P P P P Tc P P Tc P P P P Tc P P Tc P P P P Tc P P Tc P P P P Tc P P Tc P P P P Tc P P Tc P P P P Tc P P Tc P P P P Tc P P Tc P P P P Tc P P Tc P P P P Tc P P Tc P P P P Tc P P Tc P P P P Tc P", "substrate_atoms": 80, "positions_from_the_learned_potential_A": [[-6.46, 1.24, 7.48], [-4.44, 3.46, 8.6], [-8.43, 3.49, 8.57], [-2.15, 4.87, 9.31], [-6.43, 5.1, 9.44], [-6.49, -0.83, 10.22], [-2.09, -0.94, 10.37], [-4.27, 1.55, 11.18], [-8.6, 1.56, 11.18], [-2.13, 4.02, 12.02], [-6.45, 4.07, 12.07], [-6.45, -1.82, 12.99], [-4.27, 5.63, 13.03], [-4.29, -0.25, 13.99], [-2.14, 7.23, 13.99], [-2.14, 2.21, 14.84], [-6.43, 2.21, 14.84], [-6.43, -2.82, 15.68], [-4.29, 4.66, 15.68], [-4.29, -1.23, 16.67], [-2.14, 6.25, 16.67], [-2.14, 0.36, 17.66], [-6.43, 0.36, 17.66], [-8.58, 2.82, 18.5], [-4.29, 2.82, 18.5], [-6.43, 5.28, 19.34], [-2.14, 5.28, 19.34], [-2.21, -0.61, 20.41], [-6.38, -0.63, 20.42], [-8.56, 1.02, 21.21], [-4.33, 1.0, 21.38], [-6.42, 3.53, 22.4], [-2.27, 3.38, 22.13], [-4.19, 5.83, 23.11], [-6.54, -1.57, 23.36], [-17.08, -0.08, 23.81], [-4.3, -0.03, 24.63], [-7.02, 1.93, 25.23], [-1.8, 1.29, 25.25], [-8.81, -3.11, 25.21], [-12.89, -6.24, 7.48], [-10.88, -4.02, 8.6], [-14.86, -3.99, 8.57], [-8.59, -2.61, 9.31], [-12.86, -2.39, 9.44], [-15.06, -0.83, 10.22], [-10.66, -0.94, 10.37], [-12.85, 1.55, 11.18], [-15.03, -5.92, 11.18], [-8.56, -3.46, 12.02], [-12.88, -3.42, 12.07], [-15.03, -1.82, 12.99], [-10.71, -1.85, 13.03], [-12.87, -0.25, 13.99], [-8.58, -0.25, 13.99], [-10.72, 2.21, 14.84], [-12.87, -5.28, 14.84], [-15.01, -2.82, 15.68], [-10.72, -2.82, 15.68], [-12.87, -1.23, 16.67], [-8.58, -1.23, 16.67], [-10.72, 0.36, 17.66], [-15.01, 0.36, 17.66], [-15.01, -4.66, 18.5], [-10.72, -4.66, 18.5], [-12.87, -2.21, 19.34], [-8.58, -2.21, 19.34], [-10.7, -0.64, 20.29], [-15.03, -0.62, 20.24], [-15.02, -6.49, 21.28], [-12.84, 0.97, 21.24], [-12.77, -4.06, 22.02], [-8.56, -4.11, 21.82], [-10.66, -1.62, 23.02], [-14.98, -1.65, 22.89], [-8.55, 0.22, 23.81], [-12.9, -0.08, 23.83], [-12.77, -5.91, 24.75], [-10.81, 1.32, 24.86], [-15.01, -3.67, 25.21], [-9.7, 0.91, 48.52], [-7.61, 1.67, 47.62], [-11.46, 1.44, 47.32], [-8.56, 1.95, 45.64], [-10.62, 1.15, 45.28], [-7.65, 1.64, 43.65], [-11.59, 1.44, 43.16], [-9.31, 2.24, 42.3], [-7.57, -0.1, 40.96], [-8.51, 1.91, 40.09], [-10.74, 1.18, 39.6], [-7.51, 1.58, 37.98], [-11.62, 1.44, 37.6], [-8.4, 1.82, 35.97], [-10.63, 1.09, 35.48], [-9.42, -4.37, 34.62], [-9.82, 0.77, 33.28], [-7.54, 1.56, 32.42], [-11.5, 1.35, 31.97], [-8.55, 1.88, 30.34], [-10.62, 1.06, 29.98], [-7.65, 1.52, 28.36], [-11.67, 1.23, 28.05], [-9.43, 2.07, 27.21], [-8.36, 3.72, 48.52], [-6.27, 4.47, 47.62], [-7.98, -3.24, 47.32], [-7.22, 4.76, 45.64], [-7.14, -3.52, 45.28], [-6.31, 4.45, 43.65], [-8.1, -3.24, 43.16], [-5.83, -2.44, 42.3], [-6.23, 2.7, 40.96], [-7.17, 4.71, 40.09], [-7.25, -3.5, 39.6], [-6.17, 4.38, 37.98], [-8.13, -3.24, 37.6], [-7.06, 4.63, 35.97], [-9.29, 3.9, 35.48], [-8.08, -1.57, 34.62], [-8.48, 3.58, 33.28], [-6.2, 4.37, 32.42], [-8.0, -3.32, 31.94], [-7.19, 4.66, 30.29], [-9.25, 3.9, 29.93], [-6.33, 4.31, 28.25], [-7.99, -3.21, 27.9], [-5.86, -2.64, 26.92], [-11.04, -1.9, 48.52], [-8.95, -1.14, 47.62], [-12.8, -1.37, 47.32], [-9.9, -0.85, 45.64], [-11.96, -1.65, 45.28], [-8.99, -1.16, 43.65], [-12.93, -1.37, 43.16], [-10.65, -0.57, 42.3], [-8.91, -2.91, 40.96], [-9.85, -0.9, 40.09], [-12.08, -1.63, 39.6], [-8.85, -1.23, 37.98], [-12.96, -1.37, 37.6], [-9.74, -0.98, 35.97], [-11.97, -1.71, 35.48], [-12.9, 0.31, 34.62], [-11.16, -2.03, 33.28], [-8.88, -1.24, 32.42], [-12.83, -1.45, 31.94], [-9.86, -0.94, 30.33], [-11.91, -1.74, 29.95], [-9.03, -1.23, 28.31], [-12.85, -1.37, 27.96], [-10.77, -0.68, 27.04], [-12.38, -4.7, 48.52], [-10.29, -3.95, 47.62], [-14.14, -4.17, 47.32], [-11.24, -3.66, 45.64], [-13.3, -4.46, 45.28], [-10.33, -3.97, 43.65], [-14.27, -4.17, 43.16], [-11.99, -3.38, 42.3], [-12.4, 1.77, 40.96], [-11.19, -3.7, 40.09], [-13.42, -4.43, 39.6], [-10.19, -4.04, 37.98], [-14.3, -4.17, 37.6], [-11.08, -3.79, 35.97], [-13.31, -4.52, 35.48], [-14.24, -2.5, 34.62], [-12.5, -4.84, 33.28], [-10.22, -4.05, 32.42], [-14.16, -4.24, 31.92], [-11.17, -3.75, 30.29], [-13.25, -4.48, 29.92], [-10.28, -4.06, 28.27], [-14.08, -4.01, 27.86], [-11.97, -3.45, 26.99], [-2.2, 4.65, 48.52], [-15.11, -2.08, 47.62], [-3.95, 5.18, 47.32], [-16.06, -1.79, 45.64], [-3.12, 4.9, 45.28], [-15.16, -2.1, 43.65], [-4.08, 5.18, 43.16], [-1.81, 5.98, 42.3], [-15.08, -3.85, 40.96], [-16.01, -1.83, 40.09], [-3.23, 4.92, 39.6], [-15.02, -2.17, 37.98], [-4.11, 5.18, 37.6], [-15.91, -1.92, 35.97], [-3.12, 4.84, 35.48], [-1.91, -0.63, 34.62], [-2.31, 4.51, 33.28], [-15.05, -2.18, 32.42], [-3.98, 5.08, 31.93], [-16.02, -1.87, 30.35], [-3.05, 4.77, 29.94], [-15.14, -2.11, 28.34], [-4.06, 4.99, 27.96], [-1.98, 5.87, 27.11], [-15.87, -0.03, 48.52], [-13.77, 0.73, 47.62], [-0.47, 0.5, 47.32], [-14.72, 1.02, 45.64], [-14.65, -7.26, 45.28], [-13.82, 0.71, 43.65], [-0.6, 0.5, 43.16], [-13.33, -6.18, 42.3], [-13.74, -1.04, 40.96], [-14.67, 0.97, 40.09], [-14.76, -7.24, 39.6], [-13.68, 0.64, 37.98], [-0.63, 0.5, 37.6], [-14.57, 0.89, 35.97], [-16.79, 0.16, 35.48], [-15.58, -5.31, 34.62], [-15.98, -0.16, 33.28], [-13.71, 0.63, 32.42], [-0.51, 0.41, 32.0], [-14.74, 0.97, 30.35], [-16.8, 0.13, 30.03], [-13.94, 0.63, 28.35], [-0.79, 0.15, 28.13], [-13.73, -6.35, 27.33], [-3.54, 1.84, 48.52], [-1.44, 2.6, 47.62], [-5.29, 2.38, 47.32], [-2.39, 2.89, 45.64], [-4.46, 2.09, 45.28], [-1.49, 2.58, 43.65], [-5.42, 2.37, 43.16], [-3.15, 3.17, 42.3], [-1.41, 0.83, 40.96], [-2.34, 2.84, 40.09], [-4.57, 2.11, 39.6], [-1.35, 2.51, 37.98], [-5.45, 2.37, 37.6], [-2.24, 2.76, 35.97], [-4.46, 2.03, 35.48], [-5.39, 4.05, 34.62], [-3.65, 1.71, 33.28], [-1.38, 2.5, 32.42], [-5.31, 2.29, 31.93], [-2.3, 2.75, 30.27], [-4.39, 1.98, 29.91], [-1.36, 2.43, 28.25], [-5.37, 2.25, 27.94], [-3.25, 3.0, 27.02], [-4.88, -0.96, 48.52], [-2.78, -0.2, 47.62], [-6.63, -0.43, 47.32], [-3.73, 0.08, 45.64], [-5.8, -0.72, 45.28], [-2.83, -0.23, 43.65], [-6.76, -0.43, 43.16], [-4.49, 0.36, 42.3], [-4.89, 5.51, 40.96], [-3.68, 0.04, 40.09], [-5.91, -0.69, 39.6], [-2.69, -0.3, 37.98], [-6.79, -0.43, 37.6], [-3.58, -0.05, 35.97], [-5.8, -0.78, 35.48], [-6.74, 1.24, 34.62], [-4.99, -1.1, 33.28], [-2.72, -0.31, 32.42], [-6.67, -0.52, 31.92], [-3.75, -0.06, 30.22], [-5.8, -0.82, 29.89], [-3.01, -0.41, 28.09], [-6.76, -0.57, 27.88], [-4.79, 0.21, 26.76]], "relaxed_positions_A": [[-6.46, 1.24, 7.48], [-4.44, 3.46, 8.6], [-8.43, 3.49, 8.57], [-2.15, 4.87, 9.31], [-6.43, 5.1, 9.44], [-6.49, -0.83, 10.22], [-2.09, -0.94, 10.37], [-4.27, 1.55, 11.18], [-8.6, 1.56, 11.18], [-2.13, 4.02, 12.02], [-6.45, 4.07, 12.07], [-6.45, -1.82, 12.99], [-4.27, 5.63, 13.03], [-4.29, -0.25, 13.99], [-2.14, 7.23, 13.99], [-2.14, 2.21, 14.84], [-6.43, 2.21, 14.84], [-6.43, -2.82, 15.68], [-4.29, 4.66, 15.68], [-4.29, -1.23, 16.67], [-2.14, 6.25, 16.67], [-2.14, 0.36, 17.66], [-6.43, 0.36, 17.66], [-8.58, 2.82, 18.5], [-4.29, 2.82, 18.5], [-6.43, 5.28, 19.34], [-2.14, 5.28, 19.34], [-2.2, -0.61, 20.4], [-6.37, -0.63, 20.43], [-8.56, 0.98, 21.23], [-4.31, 1.03, 21.28], [-6.39, 3.52, 22.43], [-2.26, 3.39, 22.14], [-4.17, 5.87, 23.09], [-6.51, -1.63, 23.3], [-17.11, -0.02, 23.81], [-4.34, -0.02, 24.77], [-6.92, 1.82, 25.19], [-1.78, 1.39, 25.23], [-8.85, -3.12, 25.24], [-12.89, -6.24, 7.48], [-10.88, -4.02, 8.6], [-14.86, -3.99, 8.57], [-8.59, -2.61, 9.31], [-12.86, -2.39, 9.44], [-15.06, -0.83, 10.22], [-10.66, -0.94, 10.37], [-12.85, 1.55, 11.18], [-15.03, -5.92, 11.18], [-8.56, -3.46, 12.02], [-12.88, -3.42, 12.07], [-15.03, -1.82, 12.99], [-10.71, -1.85, 13.03], [-12.87, -0.25, 13.99], [-8.58, -0.25, 13.99], [-10.72, 2.21, 14.84], [-12.87, -5.28, 14.84], [-15.01, -2.82, 15.68], [-10.72, -2.82, 15.68], [-12.87, -1.23, 16.67], [-8.58, -1.23, 16.67], [-10.72, 0.36, 17.66], [-15.01, 0.36, 17.66], [-15.01, -4.66, 18.5], [-10.72, -4.66, 18.5], [-12.87, -2.21, 19.34], [-8.58, -2.21, 19.34], [-10.7, -0.64, 20.31], [-15.02, -0.62, 20.27], [-15.01, -6.47, 21.25], [-12.85, 0.96, 21.27], [-12.76, -4.04, 22.02], [-8.53, -4.12, 21.83], [-10.68, -1.62, 23.03], [-14.99, -1.59, 22.92], [-8.49, 0.14, 23.83], [-12.88, -0.05, 23.92], [-12.8, -5.84, 24.72], [-10.72, 1.37, 24.77], [-14.99, -3.62, 25.25], [-9.72, 0.94, 48.56], [-7.62, 1.69, 47.66], [-11.47, 1.47, 47.37], [-8.57, 1.98, 45.69], [-10.64, 1.18, 45.32], [-7.67, 1.67, 43.7], [-11.6, 1.47, 43.2], [-9.33, 2.26, 42.34], [-7.59, -0.08, 41.0], [-8.52, 1.94, 40.14], [-10.75, 1.21, 39.65], [-7.53, 1.6, 38.02], [-11.63, 1.46, 37.64], [-8.42, 1.85, 36.02], [-10.64, 1.12, 35.53], [-9.43, -4.34, 34.66], [-9.83, 0.8, 33.32], [-7.56, 1.59, 32.46], [-11.52, 1.37, 31.98], [-8.55, 1.87, 30.38], [-10.61, 1.09, 29.98], [-7.67, 1.52, 28.38], [-11.61, 1.4, 28.03], [-9.38, 2.1, 27.14], [-8.38, 3.74, 48.56], [-6.28, 4.5, 47.66], [-7.99, -3.21, 47.37], [-7.23, 4.79, 45.69], [-7.15, -3.5, 45.32], [-6.33, 4.48, 43.7], [-8.12, -3.21, 43.2], [-5.84, -2.41, 42.34], [-6.25, 2.73, 41.0], [-7.18, 4.74, 40.14], [-7.27, -3.47, 39.65], [-6.19, 4.41, 38.02], [-8.15, -3.21, 37.64], [-7.08, 4.66, 36.02], [-9.3, 3.93, 35.53], [-8.09, -1.54, 34.66], [-8.49, 3.61, 33.32], [-6.22, 4.4, 32.46], [-8.03, -3.31, 31.99], [-7.24, 4.66, 30.36], [-9.3, 3.88, 29.99], [-6.42, 4.32, 28.33], [-8.11, -3.3, 27.96], [-5.96, -2.68, 26.96], [-11.06, -1.87, 48.56], [-8.96, -1.11, 47.66], [-12.81, -1.34, 47.37], [-9.91, -0.83, 45.69], [-11.98, -1.62, 45.32], [-9.01, -1.14, 43.7], [-12.94, -1.34, 43.2], [-10.67, -0.54, 42.34], [-8.93, -2.88, 41.0], [-9.86, -0.87, 40.14], [-12.09, -1.6, 39.65], [-8.87, -1.2, 38.02], [-12.97, -1.34, 37.64], [-9.76, -0.95, 36.02], [-11.98, -1.69, 35.53], [-12.92, 0.33, 34.66], [-11.17, -2.01, 33.32], [-8.9, -1.22, 32.46], [-12.85, -1.43, 31.96], [-9.9, -0.93, 30.34], [-11.97, -1.69, 29.94], [-9.09, -1.23, 28.31], [-12.86, -1.32, 27.93], [-10.8, -0.65, 26.98], [-12.4, -4.68, 48.56], [-10.3, -3.92, 47.66], [-14.16, -4.14, 47.37], [-11.25, -3.63, 45.69], [-13.32, -4.43, 45.32], [-10.35, -3.94, 43.7], [-14.28, -4.15, 43.2], [-12.01, -3.35, 42.34], [-12.41, 1.79, 41.0], [-11.2, -3.68, 40.14], [-13.43, -4.41, 39.65], [-10.21, -4.01, 38.02], [-14.31, -4.15, 37.64], [-11.1, -3.76, 36.02], [-13.32, -4.49, 35.53], [-14.26, -2.47, 34.66], [-12.51, -4.81, 33.32], [-10.24, -4.02, 32.46], [-14.19, -4.23, 31.97], [-11.23, -3.71, 30.36], [-13.28, -4.49, 29.95], [-10.38, -4.01, 28.35], [-14.09, -4.02, 27.9], [-12.01, -3.48, 26.98], [-2.21, 4.68, 48.56], [-15.13, -2.05, 47.66], [-3.97, 5.21, 47.37], [-16.08, -1.76, 45.69], [-3.13, 4.92, 45.32], [-15.17, -2.07, 43.7], [-4.1, 5.21, 43.2], [-1.82, 6.0, 42.34], [-15.09, -3.82, 41.0], [-16.03, -1.81, 40.14], [-3.25, 4.95, 39.65], [-15.03, -2.14, 38.02], [-4.13, 5.21, 37.64], [-15.92, -1.89, 36.02], [-3.14, 4.86, 35.53], [-1.92, -0.6, 34.66], [-2.33, 4.54, 33.32], [-15.06, -2.15, 32.46], [-4.0, 5.1, 31.96], [-16.07, -1.86, 30.38], [-3.11, 4.77, 29.95], [-15.19, -2.14, 28.38], [-4.15, 4.96, 27.97], [-2.01, 5.74, 27.1], [-15.88, 0.0, 48.56], [-13.79, 0.76, 47.66], [-0.48, 0.53, 47.37], [-14.74, 1.04, 45.69], [-14.66, -7.24, 45.32], [-13.83, 0.74, 43.7], [-0.61, 0.53, 43.2], [-13.35, -6.16, 42.34], [-13.75, -1.01, 41.0], [-14.69, 1.0, 40.14], [-14.77, -7.21, 39.65], [-13.69, 0.67, 38.02], [-0.64, 0.53, 37.64], [-14.58, 0.92, 36.02], [-16.81, 0.19, 35.53], [-15.6, -5.28, 34.66], [-16.0, -0.14, 33.32], [-13.72, 0.65, 32.46], [-0.53, 0.44, 32.02], [-14.75, 0.96, 30.38], [-16.84, 0.14, 30.02], [-13.96, 0.64, 28.36], [-0.81, 0.06, 28.09], [-13.74, -6.36, 27.27], [-3.55, 1.87, 48.56], [-1.46, 2.63, 47.66], [-5.31, 2.4, 47.37], [-2.41, 2.92, 45.69], [-4.47, 2.12, 45.32], [-1.5, 2.61, 43.7], [-5.44, 2.4, 43.2], [-3.16, 3.2, 42.34], [-1.42, 0.86, 41.0], [-2.36, 2.87, 40.14], [-4.59, 2.14, 39.65], [-1.36, 2.54, 38.02], [-5.47, 2.4, 37.64], [-2.25, 2.79, 36.02], [-4.48, 2.06, 35.53], [-5.41, 4.07, 34.66], [-3.67, 1.73, 33.32], [-1.39, 2.53, 32.46], [-5.34, 2.31, 31.97], [-2.33, 2.75, 30.3], [-4.43, 1.99, 29.96], [-1.35, 2.38, 28.31], [-5.39, 2.29, 27.95], [-3.22, 2.97, 27.1], [-4.89, -0.93, 48.56], [-2.8, -0.18, 47.66], [-6.65, -0.4, 47.37], [-3.75, 0.11, 45.69], [-5.81, -0.69, 45.32], [-2.84, -0.2, 43.7], [-6.78, -0.4, 43.2], [-4.5, 0.39, 42.34], [-4.91, 5.53, 41.0], [-3.7, 0.06, 40.14], [-5.93, -0.67, 39.65], [-2.7, -0.27, 38.02], [-6.81, -0.41, 37.64], [-3.59, -0.02, 36.02], [-5.82, -0.75, 35.53], [-6.75, 1.27, 34.66], [-5.01, -1.07, 33.32], [-2.73, -0.28, 32.46], [-6.7, -0.5, 31.97], [-3.8, -0.05, 30.33], [-5.85, -0.81, 29.94], [-3.04, -0.45, 28.29], [-6.79, -0.58, 27.91], [-4.75, 0.19, 26.9]], "largest_force_eV_per_A": 0.078}, "notes_on_the_results": {"warnings": ["Ca₂PI's bare levels, and so the dipole, are those of its partly filled plane, and may be far from a real surface's. So may the line-up, where the crystals hardly bond.", "The joined cell has next to no gap in r²SCAN, so the offsets depend on how the states there are filled.", "The joined cell has rearranged, moving an atom of I in Ca₂PI by 2.5 Å, and another search could end elsewhere."]}, "run_times": ["structure search with the learned potential PET-MAD and D3 (272 atoms): 649 s on 16 vCPUs (AMD EPYC).", "r²SCAN+rVV10 potentials and edges of a bulk crystal in our DFT code, 2 runs (4 to 16 atoms): 4 to 6 s each on 16 vCPUs (AMD EPYC).", "HSE06 band edges of a bulk crystal in our DFT code, 2 runs (4 to 16 atoms): 7 to 11 s each on 16 vCPUs (AMD EPYC).", "r²SCAN+rVV10 relaxation of a slab in our DFT code, 3 runs (80 to 272 atoms): 62 to 2,697 s each on 16 vCPUs (Intel Xeon).", "r²SCAN+rVV10 single point of a slab in our DFT code (272 atoms): 328 s on 60 vCPUs (Intel Xeon).", "r²SCAN+rVV10 single point of a slab in our DFT code, 2 runs (80 to 192 atoms): 167 to 263 s each on 16 vCPUs (Intel Xeon)."]}